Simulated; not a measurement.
{"material": "Fd-3m La₂Hf₂O₇(110) on R3m Sb₂TeSe₂(0001)", "family": "junctions of semiconductors and insulators", "design": {"substrate": "Sb2TeSe2", "film": "La2Hf2O7", "fit": 1}, "method": "One abrupt interface between two stoichiometric slabs in vacuum, at 0 K, with the film strained to the substrate. Indices are on the axes of each space group's standard setting. Each crystal was relaxed beforehand in r²SCAN+rVV10 in VASP. The learned potential PET-MAD ranked its faces and endings, and with D3 chose the arrangement, and but for magnetic metals and some other magnets set the film's thinning and inner displacements and each slab's far face, which DFT holds as they are. r²SCAN+rVV10 in our DFT code (PAW, 480 eV, dipole correction) relaxed up to 6 Å on each side of the interface, and the same atoms of each slab alone, for up to three pairs of endings. The values are those of the pair with the highest work of separation less the cost of its two cuts, which is the potential's less what the bare slabs gain in DFT. Band edges are those of the unstrained bulk crystals in HSE06, plus any spin–orbit shift, lined up by the atoms' potentials in each slab's middle, and followed to the interface along any field there. The spin–orbit shifts of Sb₂TeSe₂ are HSE06's own, on that build. They're how far the whole zone's edges move, against the mean potential, when the coupling is turned on. The spin–orbit shifts of La₂Hf₂O₇ are from r²SCAN in VASP. A bare slab's levels follow its field only until a band edge reaches the Fermi level, but the dipole follows it all the way, as the joined cell's levels do.", "check_against_measurements": {"summary": "The valence offsets were compared with published measurements on 103 pairs, whatever face was measured, and the conduction offsets on 40, many of them derived from measured gaps. They were 0.91 and 0.93 eV off (root mean square). Half of the valence offsets were within 0.38 eV, but 19 missed by over 1 eV, and the worst by 3.9 eV. Sorted afterwards, those with a face that is said to be made neutral by a partly filled plane, or with a warning of a field, did no better than predicting no change, and those with a gap of over 6 eV were about 1.2 eV off. The work and the dipole are unchecked. About a fifth of the library was added after this comparison: most of its magnets, ordered alloys and semimetals, every crystal of over 24 atoms, and those with Pr, Nd or a noble gas.", "properties": {"valence offset": {"bar": "missed, with a mean error in a change of 0.92 eV, against a bar of 0.35 and 1.76 for predicting no change", "least_change_taken_as_resolved": "0.95 eV"}, "conduction offset": {"bar": "missed, with a mean error in a change of 0.70 eV, against a bar of 0.35 and 1.42 for predicting no change", "least_change_taken_as_resolved": "0.95 eV"}}}, "known_limit": "Our DFT code often warns that a k-mesh, which is shifted off Γ, lacks the crystal's symmetry. For 107 bulk crystals with that warning, the HSE06 gaps were within 0.1 eV of VASP's. Its effect on the slabs is untested.", "warnings": ["Nothing tests how far the two crystals would react in time, or whether this interface could be grown. Other faces, endings or oxygen contents can give very different values."], "caution": "Some of these results are doubtful; see the notes after them.", "substrate": {"formula": "Sb2TeSe2", "space_group": "R3m", "lattice_lengths_A": [4.113, 4.113, 29.757], "face": "(0001)", "cells_in_the_ending": 1, "outer_planes_before_relaxing": "Te, Sb at 1.8 Å", "on_the_relaxed_bare_face": "each element's outermost atom lies at a depth of 0.0 Å for Te, 1.8 Å for Sb and 3.6 Å for Se", "hse06_gap_eV": 0.33, "r2scan_rvv10_gap_without_spin_orbit_coupling_eV": 0.57, "spin_orbit_coupling_included": true, "bare_ionisation_energy_eV": null, "bare_electron_affinity_eV": null}, "film": {"formula": "La2Hf2O7", "space_group": "Fd-3m", "lattice_lengths_A": [10.736, 10.736, 10.736], "face": "(110)", "cells_in_the_ending": 1, "outer_planes_before_relaxing": "O₂, LaHf at 0.3 Å, O₂ at 0.7 Å, La₂Hf₂O₆ at 2.2 Å (the cut goes through a plane of O₄, and leaves it partly filled, with O₂)", "on_the_relaxed_bare_face": "each element's outermost atom lies at a depth of 0.0 Å for O, 0.2 Å for La and 0.4 Å for Hf", "note": "The lattice lengths are the unstrained crystal's, and the bare levels the strained film's.", "hse06_gap_eV": 5.9, "r2scan_rvv10_gap_without_spin_orbit_coupling_eV": 4.76, "spin_orbit_coupling_included": true, "bare_ionisation_energy_eV": 6.67, "bare_electron_affinity_eV": 0.77}, "fit": "2 cells of La₂Hf₂O₇(110) on 11 of Sb₂TeSe₂(0001), with [001] along [41-50], in 161.2 Å² and 385 atoms; the film is strained by +2.7% and −3.7% in the plane and +0.5% along its normal", "values": {"valence_offset_eV": -1.71, "conduction_offset_eV": 3.86, "work_of_separation_J_per_m2": 0.27, "shortest_distance_across_A": 3.16, "interface_dipole_eV": 0.01, "alignment": "straddling (type I), with the lower conduction edge in Sb₂TeSe₂ and the higher valence edge in Sb₂TeSe₂"}, "standard_errors": {"valence_offset_eV": 0.12, "conduction_offset_eV": 0.12, "interface_dipole_eV": 0.12}, "definitions": {"valence_offset_eV": "The film's valence edge less the substrate's.", "conduction_offset_eV": "The film's conduction edge less the substrate's.", "work_of_separation_J_per_m2": "The energy to part the interface into two relaxed slabs, with the film still strained.", "shortest_distance_across_A": "The shortest distance between an atom of the substrate and one of the film.", "interface_dipole_eV": "How far joining raises the film's levels against the substrate's, from where a common vacuum level puts them.", "standard_errors": "Rough allowances for tied endings, a field in a slab, charge in r²SCAN's bands or a semimetal's gap on the k-mesh. They aren't statistical, and leave out the method's own error."}, "search": ["the learned potential PET-MAD, with D3's dispersion, relaxed 32 placings, and has a work of separation of 0.28 J/m² for this one", "Sb₂TeSe₂ ends, before relaxing and in one cell of its face, in Te, Sb at 1.8 Å", "La₂Hf₂O₇ ends, before relaxing and in one cell of its face, in O₂, LaHf at 0.3 Å, O₂ at 0.7 Å, La₂Hf₂O₆ at 2.2 Å (the cut goes through a plane of O₄, and leaves it partly filled, with O₂)"], "other_endings": [], "bonding": "shortest distance across 3.16 Å (O–Te, the film's atom first); contacts within 1.17 times their covalent radii and 0.7 Å of both atoms' shortest: Hf–Te 1.2 per nm² at 3.29–3.36 Å, La–Te 1.9 per nm² at 3.29–3.71 Å", "structure": {"cell_A": [[-2.057, 10.687, 0.0], [-14.397, -3.562, 0.0], [0.0, 0.0, 64.0]], "symbols": "Se Sb Se Sb Te Se Sb Se Sb Te Se Sb Se Sb Te Se Sb Se Sb Te Se Sb Se Sb Te Se Sb Se Sb Te Se Sb Se Sb Te Se Sb Se Sb Te Se Sb Se Sb Te Se Sb Se Sb Te Se Sb Se Sb Te Se Sb Se Sb Te Se Sb Se Sb Te Se Sb Se Sb Te Se Sb Se Sb Te Se Sb Se Sb Te Se Sb Se Sb Te Se Sb Se Sb Te Se Sb Se Sb Te Se Sb Se Sb Te Se Sb Se Sb Te Se Sb Se Sb Te Se Sb Se Sb Te Se Sb Se Sb Te Se Sb Se Sb Te Se Sb Se Sb Te Se Sb Se Sb Te Se Sb Se Sb Te Se Sb Se Sb Te Se Sb Se Sb Te Se Sb Se Sb Te Se Sb Se Sb Te Se Sb Se Sb Te O O La Hf O O La La Hf Hf O O O O O O O O O O La La Hf Hf O O O O La La Hf Hf O O O O O O O O O O La La Hf Hf O O O O La La Hf Hf O O O O O O O O O O La La Hf Hf O O O O La La Hf Hf O O O O O O O O O O La La Hf Hf O O O O La La Hf Hf O O O O O O O O La Hf O O O O La Hf O O La La Hf Hf O O O O O O O O O O La La Hf Hf O O O O La La Hf Hf O O O O O O O O O O La La Hf Hf O O O O La La Hf Hf O O O O O O O O O O La La Hf Hf O O O O La La Hf Hf O O O O O O O O O O La La Hf Hf O O O O La La Hf Hf O O O O O O O O La Hf O O", "substrate_atoms": 165, "positions_from_the_learned_potential_A": [[-12.34, 2.37, 7.49], [-10.28, 3.56, 8.98], [-10.28, 1.19, 10.81], [-12.34, 2.37, 12.66], [-12.34, 0.0, 14.43], [-10.28, 1.19, 17.42], [-12.34, 2.37, 18.92], [-12.34, 0.0, 20.73], [-10.28, 1.19, 22.58], [-12.34, 2.37, 24.35], [-12.34, 0.0, 27.34], [-10.28, 1.19, 28.84], [-12.35, 2.36, 30.73], [-8.24, 0.09, 32.45], [-10.26, 1.18, 34.33], [-14.39, 5.94, 7.49], [-12.34, 7.12, 8.98], [-12.33, 4.75, 10.81], [-14.4, 5.94, 12.66], [-14.4, 3.56, 14.43], [-12.34, 4.75, 17.42], [-14.4, 5.94, 18.92], [-14.4, 3.56, 20.73], [-12.34, 4.75, 22.58], [-14.4, 5.94, 24.35], [-14.4, 3.56, 27.34], [-12.34, 4.75, 28.84], [-14.42, 5.91, 30.65], [-10.27, 3.58, 32.62], [-12.33, 4.76, 34.35], [-8.22, 2.37, 7.49], [-6.17, 3.56, 8.98], [-6.16, 1.19, 10.81], [-8.23, 2.37, 12.66], [-8.23, 0.0, 14.43], [-6.17, 1.19, 17.42], [-8.23, 2.37, 18.92], [-8.23, 0.0, 20.73], [-6.17, 1.19, 22.58], [-8.23, 2.37, 24.35], [-8.23, 0.0, 27.34], [-6.17, 1.19, 28.84], [-8.23, 2.41, 30.65], [-4.17, 0.02, 32.48], [-6.19, 1.19, 34.29], [-10.28, 5.94, 7.49], [-8.22, 7.12, 8.98], [-8.22, 4.75, 10.81], [-10.28, 5.94, 12.66], [-10.28, 3.56, 14.43], [-8.23, 4.75, 17.42], [-10.28, 5.94, 18.92], [-10.28, 3.56, 20.73], [-8.23, 4.75, 22.58], [-10.28, 5.94, 24.35], [-10.28, 3.56, 27.34], [-8.23, 4.75, 28.84], [-10.3, 5.91, 30.64], [-6.16, 3.57, 32.58], [-8.2, 4.8, 34.34], [-10.28, -1.19, 7.49], [-8.22, -0.0, 8.98], [-10.28, 8.31, 10.81], [-10.28, -1.19, 12.66], [-12.34, 7.12, 14.43], [-10.28, 8.31, 17.42], [-10.28, -1.19, 18.92], [-12.34, 7.12, 20.73], [-10.28, 8.31, 22.58], [-10.28, -1.19, 24.35], [-12.34, 7.12, 27.34], [-10.28, 8.31, 28.84], [-10.29, -1.2, 30.66], [-8.17, 7.07, 32.44], [-10.29, 8.31, 34.03], [-4.11, 2.37, 7.49], [-2.05, 3.56, 8.98], [-2.05, 1.19, 10.81], [-4.11, 2.37, 12.66], [-4.11, 0.0, 14.43], [-2.06, 1.19, 17.42], [-4.11, 2.37, 18.92], [-4.11, 0.0, 20.73], [-2.06, 1.19, 22.58], [-4.11, 2.37, 24.35], [-4.11, 0.0, 27.34], [-2.06, 1.19, 28.84], [-4.11, 2.41, 30.66], [-2.09, 10.65, 32.49], [-2.09, 1.2, 34.24], [-6.17, 5.94, 7.49], [-4.11, 7.12, 8.98], [-4.11, 4.75, 10.81], [-6.17, 5.94, 12.66], [-6.17, 3.56, 14.43], [-4.11, 4.75, 17.42], [-6.17, 5.94, 18.92], [-6.17, 3.56, 20.73], [-4.11, 4.75, 22.58], [-6.17, 5.94, 24.35], [-6.17, 3.56, 27.34], [-4.11, 4.75, 28.84], [-6.17, 5.92, 30.63], [-2.05, 3.63, 32.52], [-4.1, 4.76, 34.32], [-6.17, -1.19, 7.49], [-4.11, -0.0, 8.98], [-6.16, 8.31, 10.81], [-6.17, -1.19, 12.66], [-8.23, 7.12, 14.43], [-6.17, 8.31, 17.42], [-6.17, -1.19, 18.92], [-8.23, 7.12, 20.73], [-6.17, 8.31, 22.58], [-6.17, -1.19, 24.35], [-8.23, 7.12, 27.34], [-6.17, 8.31, 28.84], [-6.18, -1.18, 30.66], [-4.06, 7.11, 32.54], [-6.22, 8.35, 34.19], [-14.39, -1.19, 7.49], [-12.34, -0.0, 8.98], [-12.33, -2.37, 10.81], [-14.4, -1.19, 12.66], [-14.4, -3.56, 14.43], [-12.34, -2.37, 17.42], [-14.4, -1.19, 18.92], [-14.4, -3.56, 20.73], [-12.34, -2.37, 22.58], [-14.4, -1.19, 24.35], [-14.4, -3.56, 27.34], [-12.34, -2.37, 28.84], [-14.39, -1.19, 30.68], [-12.41, 7.05, 32.45], [-12.32, -2.42, 34.25], [-2.05, 5.94, 7.49], [-14.39, 3.56, 8.98], [-14.39, 1.19, 10.81], [-2.06, 5.94, 12.66], [-2.06, 3.56, 14.43], [-14.4, 1.19, 17.42], [-2.06, 5.94, 18.92], [-2.06, 3.56, 20.73], [-14.4, 1.19, 22.58], [-2.06, 5.94, 24.35], [-2.06, 3.56, 27.34], [-14.4, 1.19, 28.84], [-2.07, 5.93, 30.7], [-12.33, 0.03, 32.56], [-14.38, 1.18, 34.34], [-4.11, 9.5, 7.49], [-16.45, 7.12, 8.98], [-2.05, 8.31, 10.81], [-4.11, 9.5, 12.66], [-4.11, 7.12, 14.43], [-2.06, 8.31, 17.42], [-4.11, 9.5, 18.92], [-4.11, 7.12, 20.73], [-2.06, 8.31, 22.58], [-4.11, 9.5, 24.35], [-4.11, 7.12, 27.34], [-2.06, 8.31, 28.84], [-4.1, 9.51, 30.67], [-14.31, 3.54, 32.59], [-2.08, 8.28, 34.3], [-4.75, 8.3, 56.51], [-15.21, 5.71, 56.51], [-3.15, 10.22, 56.29], [-6.63, 8.97, 56.13], [-13.47, -2.31, 55.94], [-3.47, 0.09, 55.82], [-15.16, 4.23, 54.62], [-4.3, 6.94, 54.46], [-14.05, -1.16, 54.38], [-3.44, 1.47, 54.32], [-2.86, 9.01, 54.45], [-5.86, 5.3, 54.38], [-5.36, 2.0, 54.52], [-1.5, 1.71, 54.86], [-6.52, 8.27, 54.33], [-2.19, 5.84, 54.41], [-13.63, -2.38, 52.89], [-14.68, 0.17, 52.89], [-3.28, 3.03, 52.92], [-3.38, 0.17, 52.82], [-5.67, 3.86, 52.64], [-3.05, 9.88, 52.38], [-13.89, 7.33, 52.44], [-2.05, 4.77, 52.62], [-4.9, 8.22, 52.15], [-3.8, 5.71, 52.15], [-15.24, 2.84, 52.09], [-15.08, 5.72, 52.08], [-3.33, 1.59, 50.6], [-14.13, -1.07, 50.6], [-4.36, 6.94, 50.6], [-15.16, 4.27, 50.6], [-5.43, 2.5, 50.6], [-1.24, 0.69, 50.6], [-2.75, 8.26, 50.6], [-13.17, 3.84, 50.6], [-1.9, 3.87, 50.6], [-11.97, -2.46, 50.6], [-3.81, 5.69, 49.03], [-4.91, 8.19, 49.03], [-15.08, 5.68, 49.04], [-15.24, 2.85, 49.04], [-3.08, 10.06, 48.69], [-12.84, 2.04, 48.69], [-2.05, 4.71, 48.69], [-13.87, 7.39, 48.69], [-14.68, 0.17, 48.36], [-13.58, -2.32, 48.36], [-3.41, 0.18, 48.34], [-3.25, 3.01, 48.35], [-15.16, 4.27, 46.79], [-4.36, 6.94, 46.79], [-14.13, -1.08, 46.79], [-3.33, 1.6, 46.79], [-2.86, 8.73, 46.79], [-13.06, 3.37, 46.79], [-12.52, 0.24, 46.79], [-1.34, 1.17, 46.79], [-13.72, 6.54, 46.79], [-2.2, 5.56, 46.79], [-13.58, -2.32, 45.21], [-14.68, 0.17, 45.21], [-3.25, 3.01, 45.23], [-3.41, 0.18, 45.23], [-12.84, 2.04, 44.88], [-3.07, 10.06, 44.88], [-13.87, 7.39, 44.88], [-2.05, 4.71, 44.88], [-4.91, 8.19, 44.55], [-3.81, 5.69, 44.55], [-15.24, 2.85, 44.53], [-15.08, 5.68, 44.53], [-3.28, 1.78, 42.94], [-14.14, -1.01, 42.97], [-4.36, 6.89, 42.98], [-15.13, 4.22, 42.98], [-12.63, 0.76, 42.93], [-1.23, 0.73, 43.0], [-2.75, 8.25, 43.0], [-13.16, 3.84, 43.02], [-1.91, 3.88, 42.95], [-12.02, -2.46, 42.97], [-3.8, 5.69, 41.43], [-4.91, 8.2, 41.44], [-15.06, 5.68, 41.47], [-15.23, 2.82, 41.49], [-3.06, 9.88, 41.24], [-12.87, 2.06, 40.86], [-2.05, 4.8, 40.89], [-13.9, 7.33, 41.14], [-14.68, 0.18, 40.68], [-13.66, -2.39, 40.7], [-3.37, 0.18, 40.76], [-3.28, 3.04, 40.65], [-15.15, 4.32, 39.0], [-4.3, 7.0, 39.12], [-14.07, -1.17, 39.2], [-3.43, 1.45, 39.24], [-2.85, 9.05, 39.16], [-13.06, 3.54, 39.17], [-12.56, 0.21, 39.06], [-1.52, 1.77, 38.68], [-13.71, 6.55, 39.23], [-2.19, 5.87, 39.16], [-13.49, -2.34, 37.68], [-3.47, 0.07, 37.76], [-3.12, 10.27, 37.24], [-13.82, 7.22, 37.39], [-4.72, 8.24, 37.14], [-15.17, 5.7, 37.09], [-11.95, 6.52, 56.51], [-8.01, 7.49, 56.51], [-10.35, 8.44, 56.29], [-13.83, 7.19, 56.13], [-6.27, -0.53, 55.94], [-10.67, -1.69, 55.82], [-7.96, 6.01, 54.62], [-11.49, 5.16, 54.46], [-6.86, 0.62, 54.38], [-10.64, -0.32, 54.32], [-10.06, 7.23, 54.45], [-13.06, 3.52, 54.38], [-12.55, 0.22, 54.52], [-8.7, -0.08, 54.86], [-13.71, 6.49, 54.33], [-9.39, 4.06, 54.41], [-6.43, -0.6, 52.89], [-7.48, 1.95, 52.89], [-10.48, 1.25, 52.92], [-10.58, -1.61, 52.82], [-12.87, 2.07, 52.64], [-10.25, 8.1, 52.38], [-6.69, 9.11, 52.44], [-9.24, 2.99, 52.62], [-12.1, 6.44, 52.15], [-10.99, 3.93, 52.15], [-8.05, 4.62, 52.09], [-7.88, 7.5, 52.08], [-10.53, -0.19, 50.6], [-6.93, 0.71, 50.6], [-11.56, 5.16, 50.6], [-7.96, 6.05, 50.6], [-12.63, 0.72, 50.6], [-8.44, -1.09, 50.6], [-9.95, 6.48, 50.6], [-5.97, 5.62, 50.6], [-9.1, 2.09, 50.6], [-4.77, -0.68, 50.6], [-11.01, 3.91, 49.03], [-12.11, 6.41, 49.03], [-7.88, 7.46, 49.04], [-8.04, 4.64, 49.04], [-10.27, 8.28, 48.69], [-5.65, 3.82, 48.69], [-9.24, 2.93, 48.69], [-6.67, 9.17, 48.69], [-7.48, 1.95, 48.36], [-6.38, -0.54, 48.36], [-10.61, -1.6, 48.34], [-10.45, 1.23, 48.35], [-7.96, 6.05, 46.79], [-11.56, 5.16, 46.79], [-6.93, 0.71, 46.79], [-10.53, -0.18, 46.79], [-10.06, 6.95, 46.79], [-5.86, 5.15, 46.79], [-5.32, 2.02, 46.79], [-8.54, -0.61, 46.79], [-6.53, 8.32, 46.79], [-9.4, 3.78, 46.79], [-6.38, -0.54, 45.21], [-7.48, 1.95, 45.21], [-10.45, 1.23, 45.23], [-10.61, -1.6, 45.23], [-5.65, 3.82, 44.88], [-10.27, 8.28, 44.88], [-6.67, 9.17, 44.88], [-9.25, 2.93, 44.88], [-12.11, 6.41, 44.55], [-11.01, 3.91, 44.55], [-8.04, 4.64, 44.53], [-7.88, 7.46, 44.53], [-10.47, 0.0, 42.94], [-6.94, 0.77, 42.97], [-11.56, 5.11, 42.98], [-7.93, 6.0, 42.98], [-5.43, 2.54, 42.93], [-8.43, -1.05, 43.0], [-9.95, 6.46, 43.0], [-5.96, 5.62, 43.02], [-9.1, 2.1, 42.95], [-4.81, -0.67, 42.97], [-10.99, 3.91, 41.42], [-12.11, 6.42, 41.44], [-7.87, 7.48, 41.49], [-8.03, 4.6, 41.47], [-10.26, 8.09, 41.25], [-5.67, 3.84, 40.86], [-9.25, 3.02, 40.89], [-6.7, 9.11, 41.15], [-7.48, 1.97, 40.67], [-6.45, -0.61, 40.69], [-10.58, -1.6, 40.77], [-10.48, 1.26, 40.65], [-7.96, 6.06, 38.96], [-11.51, 5.21, 39.08], [-6.85, 0.62, 39.2], [-10.63, -0.33, 39.26], [-10.06, 7.23, 39.18], [-5.86, 5.32, 39.16], [-5.35, 2.0, 39.06], [-8.7, -0.03, 38.71], [-6.52, 8.31, 39.24], [-9.4, 4.08, 39.15], [-6.27, -0.54, 37.66], [-10.66, -1.69, 37.77], [-10.31, 8.52, 37.31], [-6.62, 8.97, 37.4], [-11.94, 6.49, 37.09], [-8.03, 7.48, 37.11]], "relaxed_positions_A": [[-12.34, 2.37, 7.49], [-10.28, 3.56, 8.98], [-10.28, 1.19, 10.81], [-12.34, 2.37, 12.66], [-12.34, 0.0, 14.43], [-10.28, 1.19, 17.42], [-12.34, 2.37, 18.92], [-12.34, 0.0, 20.73], [-10.28, 1.19, 22.58], [-12.34, 2.37, 24.35], [-12.34, 0.0, 27.34], [-10.28, 1.19, 28.84], [-12.35, 2.37, 30.72], [-8.23, 0.08, 32.46], [-10.27, 1.19, 34.32], [-14.39, 5.94, 7.49], [-12.34, 7.12, 8.98], [-12.33, 4.75, 10.81], [-14.4, 5.94, 12.66], [-14.4, 3.56, 14.43], [-12.34, 4.75, 17.42], [-14.4, 5.94, 18.92], [-14.4, 3.56, 20.73], [-12.34, 4.75, 22.58], [-14.4, 5.94, 24.35], [-14.4, 3.56, 27.34], [-12.34, 4.75, 28.84], [-14.43, 5.92, 30.67], [-10.29, 3.6, 32.61], [-12.33, 4.79, 34.38], [-8.22, 2.37, 7.49], [-6.17, 3.56, 8.98], [-6.16, 1.19, 10.81], [-8.23, 2.37, 12.66], [-8.23, 0.0, 14.43], [-6.17, 1.19, 17.42], [-8.23, 2.37, 18.92], [-8.23, 0.0, 20.73], [-6.17, 1.19, 22.58], [-8.23, 2.37, 24.35], [-8.23, 0.0, 27.34], [-6.17, 1.19, 28.84], [-8.23, 2.41, 30.67], [-4.14, -0.01, 32.5], [-6.17, 1.17, 34.32], [-10.28, 5.94, 7.49], [-8.22, 7.12, 8.98], [-8.22, 4.75, 10.81], [-10.28, 5.94, 12.66], [-10.28, 3.56, 14.43], [-8.23, 4.75, 17.42], [-10.28, 5.94, 18.92], [-10.28, 3.56, 20.73], [-8.23, 4.75, 22.58], [-10.28, 5.94, 24.35], [-10.28, 3.56, 27.34], [-8.23, 4.75, 28.84], [-10.3, 5.92, 30.65], [-6.16, 3.56, 32.57], [-8.21, 4.8, 34.32], [-10.28, -1.19, 7.49], [-8.22, -0.0, 8.98], [-10.28, 8.31, 10.81], [-10.28, -1.19, 12.66], [-12.34, 7.12, 14.43], [-10.28, 8.31, 17.42], [-10.28, -1.19, 18.92], [-12.34, 7.12, 20.73], [-10.28, 8.31, 22.58], [-10.28, -1.19, 24.35], [-12.34, 7.12, 27.34], [-10.28, 8.31, 28.84], [-10.29, -1.19, 30.68], [-8.16, 7.09, 32.41], [-10.27, 8.3, 34.05], [-4.11, 2.37, 7.49], [-2.05, 3.56, 8.98], [-2.05, 1.19, 10.81], [-4.11, 2.37, 12.66], [-4.11, 0.0, 14.43], [-2.06, 1.19, 17.42], [-4.11, 2.37, 18.92], [-4.11, 0.0, 20.73], [-2.06, 1.19, 22.58], [-4.11, 2.37, 24.35], [-4.11, 0.0, 27.34], [-2.06, 1.19, 28.84], [-4.11, 2.4, 30.68], [-2.07, 10.66, 32.51], [-2.08, 1.2, 34.25], [-6.17, 5.94, 7.49], [-4.11, 7.12, 8.98], [-4.11, 4.75, 10.81], [-6.17, 5.94, 12.66], [-6.17, 3.56, 14.43], [-4.11, 4.75, 17.42], [-6.17, 5.94, 18.92], [-6.17, 3.56, 20.73], [-4.11, 4.75, 22.58], [-6.17, 5.94, 24.35], [-6.17, 3.56, 27.34], [-4.11, 4.75, 28.84], [-6.16, 5.91, 30.64], [-2.05, 3.62, 32.48], [-4.1, 4.77, 34.32], [-6.17, -1.19, 7.49], [-4.11, -0.0, 8.98], [-6.16, 8.31, 10.81], [-6.17, -1.19, 12.66], [-8.23, 7.12, 14.43], [-6.17, 8.31, 17.42], [-6.17, -1.19, 18.92], [-8.23, 7.12, 20.73], [-6.17, 8.31, 22.58], [-6.17, -1.19, 24.35], [-8.23, 7.12, 27.34], [-6.17, 8.31, 28.84], [-6.17, -1.18, 30.68], [-4.04, 7.13, 32.54], [-6.19, 8.3, 34.23], [-14.39, -1.19, 7.49], [-12.34, -0.0, 8.98], [-12.33, -2.37, 10.81], [-14.4, -1.19, 12.66], [-14.4, -3.56, 14.43], [-12.34, -2.37, 17.42], [-14.4, -1.19, 18.92], [-14.4, -3.56, 20.73], [-12.34, -2.37, 22.58], [-14.4, -1.19, 24.35], [-14.4, -3.56, 27.34], [-12.34, -2.37, 28.84], [-14.39, -1.19, 30.7], [-12.4, 7.09, 32.45], [-12.33, -2.39, 34.28], [-2.05, 5.94, 7.49], [-14.39, 3.56, 8.98], [-14.39, 1.19, 10.81], [-2.06, 5.94, 12.66], [-2.06, 3.56, 14.43], [-14.4, 1.19, 17.42], [-2.06, 5.94, 18.92], [-2.06, 3.56, 20.73], [-14.4, 1.19, 22.58], [-2.06, 5.94, 24.35], [-2.06, 3.56, 27.34], [-14.4, 1.19, 28.84], [-2.06, 5.93, 30.7], [-12.33, 0.04, 32.52], [-14.39, 1.19, 34.33], [-4.11, 9.5, 7.49], [-16.45, 7.12, 8.98], [-2.05, 8.31, 10.81], [-4.11, 9.5, 12.66], [-4.11, 7.12, 14.43], [-2.06, 8.31, 17.42], [-4.11, 9.5, 18.92], [-4.11, 7.12, 20.73], [-2.06, 8.31, 22.58], [-4.11, 9.5, 24.35], [-4.11, 7.12, 27.34], [-2.06, 8.31, 28.84], [-4.11, 9.51, 30.69], [-14.32, 3.56, 32.59], [-2.05, 8.29, 34.33], [-4.74, 8.3, 56.51], [-15.2, 5.71, 56.51], [-3.15, 10.22, 56.29], [-6.63, 8.97, 56.13], [-13.46, -2.31, 55.94], [-3.46, 0.09, 55.82], [-15.15, 4.23, 54.62], [-4.29, 6.94, 54.46], [-14.05, -1.16, 54.38], [-3.43, 1.47, 54.32], [-2.85, 9.01, 54.45], [-5.85, 5.3, 54.38], [-5.35, 2.0, 54.52], [-1.49, 1.71, 54.86], [-6.51, 8.27, 54.33], [-2.19, 5.84, 54.41], [-13.62, -2.38, 52.89], [-14.67, 0.17, 52.89], [-3.28, 3.03, 52.92], [-3.38, 0.18, 52.82], [-5.66, 3.86, 52.64], [-3.04, 9.89, 52.38], [-13.88, 7.33, 52.44], [-2.04, 4.77, 52.62], [-4.89, 8.22, 52.15], [-3.79, 5.72, 52.15], [-15.24, 2.84, 52.09], [-15.07, 5.72, 52.08], [-3.32, 1.6, 50.6], [-14.12, -1.07, 50.6], [-4.35, 6.94, 50.6], [-15.15, 4.27, 50.6], [-5.42, 2.5, 50.6], [-1.23, 0.7, 50.6], [-2.74, 8.26, 50.6], [-13.16, 3.84, 50.6], [-1.89, 3.87, 50.6], [-11.96, -2.46, 50.6], [-3.8, 5.7, 49.03], [-4.9, 8.19, 49.03], [-15.07, 5.68, 49.04], [-15.23, 2.86, 49.04], [-3.07, 10.06, 48.69], [-12.84, 2.04, 48.69], [-2.04, 4.72, 48.69], [-13.86, 7.39, 48.69], [-14.67, 0.17, 48.36], [-13.57, -2.32, 48.36], [-3.41, 0.18, 48.34], [-3.24, 3.01, 48.35], [-15.15, 4.27, 46.79], [-4.35, 6.94, 46.79], [-14.12, -1.07, 46.79], [-3.32, 1.6, 46.79], [-2.85, 8.73, 46.79], [-13.05, 3.37, 46.79], [-12.51, 0.24, 46.79], [-1.33, 1.17, 46.79], [-13.72, 6.54, 46.79], [-2.19, 5.56, 46.79], [-13.57, -2.32, 45.21], [-14.67, 0.17, 45.21], [-3.24, 3.01, 45.23], [-3.41, 0.18, 45.23], [-12.84, 2.04, 44.88], [-3.07, 10.06, 44.88], [-13.86, 7.39, 44.88], [-2.04, 4.72, 44.88], [-4.9, 8.19, 44.55], [-3.8, 5.7, 44.55], [-15.23, 2.85, 44.53], [-15.07, 5.68, 44.53], [-3.29, 1.74, 42.96], [-14.14, -1.0, 42.98], [-4.35, 6.89, 42.98], [-15.12, 4.22, 42.98], [-12.62, 0.77, 42.92], [-1.22, 0.73, 42.98], [-2.74, 8.25, 42.99], [-13.15, 3.84, 43.0], [-1.9, 3.89, 42.94], [-12.0, -2.44, 42.96], [-3.79, 5.7, 41.41], [-4.91, 8.19, 41.43], [-15.05, 5.68, 41.46], [-15.22, 2.82, 41.46], [-3.05, 9.89, 41.23], [-12.85, 2.06, 40.86], [-2.04, 4.8, 40.9], [-13.88, 7.33, 41.15], [-14.67, 0.18, 40.67], [-13.65, -2.4, 40.67], [-3.36, 0.17, 40.74], [-3.27, 3.04, 40.63], [-15.14, 4.31, 39.02], [-4.29, 6.99, 39.11], [-14.06, -1.16, 39.2], [-3.42, 1.46, 39.25], [-2.85, 9.02, 39.15], [-13.04, 3.53, 39.13], [-12.54, 0.2, 39.06], [-1.5, 1.74, 38.68], [-13.69, 6.54, 39.23], [-2.17, 5.86, 39.14], [-13.48, -2.32, 37.64], [-3.46, 0.09, 37.74], [-3.12, 10.28, 37.27], [-13.81, 7.22, 37.4], [-4.72, 8.28, 37.08], [-15.18, 5.72, 37.05], [-11.94, 6.52, 56.51], [-8.01, 7.49, 56.51], [-10.34, 8.44, 56.29], [-13.82, 7.19, 56.13], [-6.27, -0.53, 55.94], [-10.66, -1.69, 55.82], [-7.95, 6.01, 54.62], [-11.49, 5.16, 54.46], [-6.85, 0.62, 54.38], [-10.63, -0.31, 54.32], [-10.05, 7.23, 54.45], [-13.05, 3.52, 54.38], [-12.55, 0.22, 54.52], [-8.69, -0.08, 54.86], [-13.71, 6.49, 54.33], [-9.38, 4.06, 54.41], [-6.42, -0.6, 52.89], [-7.47, 1.95, 52.89], [-10.47, 1.25, 52.92], [-10.57, -1.61, 52.82], [-12.86, 2.07, 52.64], [-10.24, 8.1, 52.38], [-6.68, 9.12, 52.44], [-9.24, 2.99, 52.62], [-12.09, 6.44, 52.15], [-10.99, 3.93, 52.15], [-8.04, 4.62, 52.09], [-7.87, 7.5, 52.08], [-10.52, -0.19, 50.6], [-6.92, 0.71, 50.6], [-11.55, 5.16, 50.6], [-7.95, 6.05, 50.6], [-12.62, 0.72, 50.6], [-8.43, -1.09, 50.6], [-9.94, 6.48, 50.6], [-5.96, 5.62, 50.6], [-9.09, 2.09, 50.6], [-4.76, -0.68, 50.6], [-11.0, 3.91, 49.03], [-12.1, 6.41, 49.03], [-7.87, 7.47, 49.04], [-8.03, 4.64, 49.04], [-10.27, 8.28, 48.69], [-5.64, 3.82, 48.69], [-9.24, 2.93, 48.69], [-6.67, 9.17, 48.69], [-7.47, 1.96, 48.36], [-6.37, -0.54, 48.36], [-10.6, -1.6, 48.34], [-10.44, 1.23, 48.35], [-7.95, 6.05, 46.79], [-11.55, 5.16, 46.79], [-6.92, 0.71, 46.79], [-10.52, -0.18, 46.79], [-10.05, 6.95, 46.79], [-5.86, 5.15, 46.79], [-5.32, 2.03, 46.79], [-8.53, -0.61, 46.79], [-6.52, 8.32, 46.79], [-9.39, 3.78, 46.79], [-6.37, -0.54, 45.21], [-7.47, 1.95, 45.21], [-10.44, 1.23, 45.23], [-10.6, -1.6, 45.23], [-5.64, 3.82, 44.88], [-10.26, 8.28, 44.88], [-6.67, 9.17, 44.88], [-9.24, 2.93, 44.88], [-12.1, 6.41, 44.55], [-11.0, 3.91, 44.55], [-8.03, 4.64, 44.53], [-7.87, 7.46, 44.53], [-10.49, -0.04, 42.96], [-6.94, 0.78, 42.98], [-11.55, 5.11, 42.98], [-7.92, 6.0, 42.98], [-5.42, 2.55, 42.92], [-8.42, -1.05, 42.99], [-9.94, 6.46, 42.99], [-5.95, 5.62, 43.0], [-9.1, 2.11, 42.94], [-4.8, -0.66, 42.96], [-10.99, 3.92, 41.4], [-12.11, 6.41, 41.44], [-7.85, 7.47, 41.48], [-8.02, 4.61, 41.46], [-10.25, 8.1, 41.25], [-5.65, 3.84, 40.86], [-9.24, 3.02, 40.9], [-6.69, 9.12, 41.15], [-7.47, 1.96, 40.67], [-6.45, -0.62, 40.67], [-10.56, -1.61, 40.75], [-10.47, 1.26, 40.64], [-7.94, 6.07, 39.01], [-11.5, 5.2, 39.11], [-6.85, 0.63, 39.2], [-10.62, -0.32, 39.26], [-10.06, 7.2, 39.17], [-5.84, 5.31, 39.14], [-5.34, 1.99, 39.05], [-8.7, -0.03, 38.7], [-6.5, 8.31, 39.24], [-9.38, 4.07, 39.14], [-6.27, -0.53, 37.64], [-10.65, -1.68, 37.75], [-10.31, 8.52, 37.34], [-6.61, 8.99, 37.42], [-11.95, 6.49, 37.04], [-8.01, 7.5, 37.09]], "largest_force_eV_per_A": 0.026}, "notes_on_the_results": {"warnings": ["The slab of Sb₂TeSe₂ carries a field, by which its levels are put 0.77 eV lower at the interface than in its middle. The values are less sure for that.", "In the slab of Sb₂TeSe₂, the elements' potentials have shifted from the bulk's by amounts that differ by 0.33 eV, and their mean places its edges.", "Spin–orbit coupling may close or invert Sb₂TeSe₂'s gap, so its edges may be out by a few tenths of an eV.", "La₂Hf₂O₇'s bare levels, and so the dipole, are those of its partly filled plane, and may be far from a real surface's. So may the line-up, where the crystals hardly bond.", "The comparison with measurements had no search of the whole zone, and took every spin–orbit shift from r²SCAN, so it doesn't test how the edges of Sb₂TeSe₂ are found here."], "why_null": "Values of bare_ionisation_energy_eV and bare_electron_affinity_eV that aren't known to be sound are left out."}, "run_times": ["structure search with the learned potential PET-MAD and D3 (385 atoms): 868 s on 16 vCPUs (AMD EPYC).", "r²SCAN+rVV10 potentials and edges of a bulk crystal in our DFT code, 2 runs (5 to 22 atoms): 6 to 9 s each on 16 vCPUs (AMD EPYC).", "HSE06 band edges of a bulk crystal in our DFT code (5 atoms): 21 s on 16 vCPUs (Intel Xeon).", "HSE06 band edges of a bulk crystal in our DFT code (22 atoms): 20 s on 60 vCPUs (AMD EPYC).", "r²SCAN+rVV10 relaxation of a slab in our DFT code (385 atoms): 3,958 s on 60 vCPUs (Intel Xeon).", "r²SCAN+rVV10 single point of a slab in our DFT code (385 atoms): 811 s on 60 vCPUs (Intel Xeon).", "r²SCAN+rVV10 relaxation of a slab in our DFT code, 2 runs (165 to 220 atoms): 390 to 633 s each on 16 vCPUs (AMD EPYC, Intel Xeon).", "r²SCAN+rVV10 single point of a slab in our DFT code, 2 runs (165 to 220 atoms): 204 to 511 s each on 16 vCPUs (AMD EPYC, Intel Xeon).", "HSE06 band edges of Sb₂TeSe₂, at listed points and over the zone, in our DFT code (5 atoms): 22 s on 16 vCPUs (Intel Xeon).", "HSE06 band edges of Sb₂TeSe₂ over the zone, without and with spin–orbit coupling, each started from r²SCAN, in our DFT code (5 atoms): 251 s on 16 vCPUs (Intel Xeon).", "HSE06 band edges of La₂Hf₂O₇, at listed points and over the zone, in our DFT code (22 atoms): 41 s on 16 vCPUs (AMD EPYC)."]}